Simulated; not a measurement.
{"formula": "LiSr2AtO6", "space_group": "C2/m", "property": "band gap", "method": {"name": "HSE06, without phonons or spin–orbit coupling, but for the values that name the coupling", "program": "dft", "known_error": "In our tests on 150 semiconductors to which it gave 1 to 4 eV, HSE06 missed the measured gap by 0.3 eV on average, and was up to about 1 eV too narrow in ionic ones."}, "notes": ["The change that spin–orbit coupling makes to the gap is from HSE06 made self-consistent with it.", "In our tests on 16 gaps under 4 eV, HSE06 with the coupling was 0.2 eV narrower than measured on average, and it can be 1 eV narrower in an ionic crystal.", "Coordinates of k are in the reciprocal axes of the conventional cell.", "The remaining notes are on the crystal's structure and ground state.", "Nearly all the compounds of At from which the hull is built are copies of like elements' compounds, so a missing competing phase is likelier than usual.", "Spin–orbit coupling, left out unless a result names it, is strong in At. In our r²SCAN tests it raised four astatides' formation energies by 0.2 eV per At atom, lowered KAtF₄'s by as much, and narrowed the astatides' gaps by up to 0.9 eV."], "structure": {"cell": {"a": 9.92, "b": 5.703, "c": 5.793, "beta": 125.48}, "sites": [["Li", "2a", 0, 0, 0], ["Sr", "4i", 0.2507, 0, 0.7451], ["At", "2d", 0, 0.5, 0.5], ["O", "4i", 0.2597, 0, 0.1898], ["O", "8j", 0.0379, 0.2558, 0.2993]], "relaxed_in": "r²SCAN", "starting_structure": "a guess, made by putting other elements into another crystal's structure, with its cell estimated from like compounds, by learned potentials and a fit to DFT's volumes"}, "values": {"band_gap_eV": 2.8, "gap_type": "indirect, but nearly direct", "valence_top_at": "zone-boundary point k = (1, 0, 0)", "conduction_bottom_at": "Γ", "least_direct_gap_eV": 2.82, "least_direct_gap_at": "Γ", "band_gap_with_spin_orbit_eV": 2.85, "least_direct_gap_with_spin_orbit_eV": 2.88}, "ground_state": {"method": "r²SCAN", "program": "dft", "energy_above_hull_meV_per_atom": 0, "band_gap_eV": 1.74, "band_gap_with_spin_orbit_eV": 1.78, "magnetic_order": "none"}, "notes_on_the_results": {"notes": ["The remaining notes are on the crystal's structure and ground state.", "The crystal's relaxation began in space group P-1 with 10 atoms in the primitive cell, and ended within 0.03 Å of the higher symmetry of space group C2/m."]}, "run_times": {"this_property": ["HSE06 single point (10 atoms, 4×4×4 k-mesh): 14 s on 16 vCPUs (Intel Xeon).", "HSE06 single point with band energies (10 atoms, 3×3×3 k-mesh, bands at 1 k-point): 9 s on 16 vCPUs (Intel Xeon).", "HSE06+SOC single point with band energies (10 atoms, 3×3×3 k-mesh, bands at 1 k-point): 2.5 min on 16 vCPUs (Intel Xeon).", "Together these used 46 vCPU-minutes."]}}